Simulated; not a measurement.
{"formula": "CuAsTe2", "space_group": "Pnma", "property": "effective masses", "method": {"name": "r²SCAN+rVV10 without spin–orbit coupling or phonons, as the bare bands' conductivity masses, averaged over each edge's carriers at 300 K", "program": "The DFT code and BoltzTraP2 26.3.1"}, "notes": ["The layers lie in the ab plane.", "A carrier's mass is the harmonic mean over directions.", "The distance to the next band is the least at one k-point, among the states within 0.1 eV of the edge.", "Spin–orbit coupling on its heavy atoms can change the masses markedly.", "Coordinates of k are in the reciprocal axes of the conventional cell.", "The remaining notes are on the crystal's structure and ground state.", "r²SCAN+rVV10 puts Cu's and Ag's filled d levels too high, so such a compound's gap is typically 0.6 to 1.1 eV too narrow, and can close."], "caution": "Some of these results are doubtful; see the notes after them.", "values": {"electron_mass_mₑ": 0.33, "electron_masses_by_direction_mₑ": {"along b": 0.17, "along c": 0.44, "along a": 1.1}, "electron_mass_within_layers_mₑ": 0.29, "electron_density_of_states_mass_mₑ": 0.61, "effective_density_of_conduction_states_at_300_K_per_cm3": 1.2e+19, "conduction_bottom_at": "near k = (0.43, 0, 0)", "distance_to_the_next_conduction_band_eV": 0.0, "hole_mass_mₑ": 0.62, "hole_masses_by_direction_mₑ": {"along b": 0.34, "along c": 0.74, "along a": 1.9}, "hole_mass_within_layers_mₑ": 0.57, "hole_density_of_states_mass_mₑ": 2.1, "effective_density_of_valence_states_at_300_K_per_cm3": 7.6e+19, "valence_top_at": "near k = (0.16, 0, 0)", "distance_to_the_next_valence_band_eV": 0.0}, "structure": {"cell": {"a": 6.639, "b": 4.127, "c": 15.531}, "sites": [["As", "4c", 0.2468, 0.25, 0.0653], ["Cu", "4c", 0.2441, 0.25, 0.8283], ["Te", "4c", 0.1384, 0.25, 0.4083], ["Te", "4c", 0.3631, 0.25, 0.6727]], "relaxed_in": "r²SCAN+rVV10", "starting_structure": "a guess, made by putting other elements into a structure that a learned potential had relaxed, and scaling its cell"}, "ground_state": {"method": "r²SCAN+rVV10", "program": "dft", "energy_above_hull_meV_per_atom": 39, "magnetic_order": "none"}, "notes_on_the_results": {"notes": ["HSE06 puts the valence top near k = (0, 0.08, 0.44), so the holes' masses may differ from these.", "The gap of these bands, 0.28 eV, is well under HSE06's with spin–orbit coupling, 0.55, so a light band's mass is probably too light.", "The remaining notes are on the crystal's structure and ground state.", "The ground state's band edges weren't searched for again with spin–orbit coupling, so its gap with that may be too wide."], "on_the_method": {"known_error": "These bands' gap is far from HSE06's, which our tests don't cover, and a light band's mass can then be off by a factor of two or more."}}, "run_times": {"this_property": ["r²SCAN+rVV10 single point with band energies, 6 runs (16 atoms, 48 k-points): from 14 s (bands at 36 k-points) to 48 s (bands at 320 k-points) on 16 vCPUs (AMD EPYC), summing to 3.3 min.", "r²SCAN+rVV10 single point with band energies (16 atoms, 48 k-points, bands at 2 k-points): 22 s on 4 vCPUs (AMD EPYC).", "BoltzTraP2, band interpolation and Boltzmann transport (16 atoms, 11 bands, 683 irreducible k-points): 14 s on 4 vCPUs (AMD EPYC).", "Together these used 56 vCPU-minutes."]}}